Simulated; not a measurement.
{"property": "segregation of a dopant, solute or vacancy to a planar fault", "host": "ZnSe", "host_structure": "zinc-blende", "fault": "coherent twin boundary on (1 1 1)", "guest": "Cu on a site of Zn, at a charge of −1", "series": ["Guests on sites of Zn at the coherent twin boundary on (1 1 1) in zinc-blende ZnSe"], "definition": "A segregation energy is that of the cell with the guest at a site, less that with it at the reference, 7.8 Å from the fault's middle. A negative one means that the fault binds the guest. The twin is a rotated one, which keeps the crystal's polarity. The cell has a uniform background of opposite charge, and no free carriers. The record is for this charge alone, which needn't be the stable one. The fault is polar: in r²SCAN an electron's potential energy steps by +0.006 eV across it, as the height rises towards the cation face. So a negative guest lies 0.006 eV higher anywhere above the fault, until free carriers screen the step. Its energies are shifted to count from the crystal on the other side, with the repeated cell's own field taken out. Every method takes r²SCAN's step, so they agree more than they otherwise would.", "method": "r²SCAN, with plane waves and PAW, in a fixed periodic cell of 240 sites, in which the faults lie 16 Å apart and the guest 13.9 Å from its images. The learned potential PET-MAD, which knows no charge, relaxed 20 starts, with the guest or its neighbours pushed off each site. r²SCAN relaxed every atom, from each ideal site, shaken and without symmetry. The plane waves faded out smoothly about a cutoff of 450 eV, with Gaussian smearing of 0.01 eV, and energies are taken to zero width. The k-mesh was 2×2×1, shifted off Γ. The DFT code's search for lower electronic states ran on each final structure, and included magnetic ones. HSE06 and PBEsol repeated the main sites as single points on r²SCAN's structures, at 360 and 360 eV. The structures were scaled by 0.994 for PBEsol, which brings the pure host to that functional's own volume. There is no spin–orbit coupling, and no vibration or temperature. Neighbours are listed out to 2.99 Å, or to 1.22 times the nearest one's distance if that is more.", "known_errors": "No segregation energy has been checked against a measurement. Wider or longer cells moved ten guests' energies by 0.003 eV (3%) on average, and at most by 0.019. A search with about three times the starts, and harder shakes, changed one of 32 cases drawn at random by over 0.01 eV: an interstitial H, by 0.08. None of those guests had a lone pair.", "segregation_energy_on_the_site_nearest_the_fault's_middle_eV": {"r2SCAN": 0.01, "HSE06": 0.007, "PBEsol": 0.011}, "agreement": "A method is within 0.01 of zero, so the sign is unsure. They span 0.004, or 43% of their mean size.", "lowest_site_near_the_fault": {"height_ang": -4.51, "segregation_energy_eV": {"r2SCAN": 0.0, "HSE06": -0.001, "PBEsol": 0.0}}, "sites": [{"height_ang": -1.23, "segregation_energy_eV": {"r2SCAN": 0.01, "HSE06": 0.007, "PBEsol": 0.011}, "r2SCAN": {"without_the_guest": {"stacking": "hexagonal", "neighbours_ang": "4 Se at 2.456", "bader_charge_e": 0.84}, "neighbours_ang": "3 Se at 2.411, 1 Se at 2.419", "move_off_the_site_ang": 0.0, "bader_charge_e": 0.41, "gap_on_a_mesh_that_misses_the_band_edges_eV": 1.61}}, {"height_ang": 2.05, "segregation_energy_eV": {"r2SCAN": 0.022, "HSE06": 0.018, "PBEsol": 0.02}, "r2SCAN": {"without_the_guest": {"stacking": "cubic", "neighbours_ang": "4 Se at 2.454", "bader_charge_e": 0.84}, "neighbours_ang": "1 Se at 2.402, 3 Se at 2.413", "move_off_the_site_ang": 0.02, "bader_charge_e": 0.42, "gap_on_a_mesh_that_misses_the_band_edges_eV": 1.6}}, {"height_ang": -4.51, "segregation_energy_eV": {"r2SCAN": 0.0, "HSE06": -0.001, "PBEsol": 0.0}, "r2SCAN": {"without_the_guest": {"stacking": "cubic", "neighbours_ang": "4 Se at 2.454", "bader_charge_e": 0.84}, "neighbours_ang": "4 Se at 2.409", "move_off_the_site_ang": 0.0, "bader_charge_e": 0.41, "gap_on_a_mesh_that_misses_the_band_edges_eV": 1.62}}, {"height_ang": 5.32, "segregation_energy_eV": {"r2SCAN": 0.006}, "r2SCAN": {"without_the_guest": {"stacking": "cubic", "neighbours_ang": "4 Se at 2.454", "bader_charge_e": 0.84}, "neighbours_ang": "4 Se at 2.409", "move_off_the_site_ang": 0.0, "bader_charge_e": 0.41, "gap_on_a_mesh_that_misses_the_band_edges_eV": 1.62}}, {"height_ang": -7.78, "role": "the reference", "stands_at_eV": 0.0, "r2SCAN": {"without_the_guest": {"stacking": "cubic", "neighbours_ang": "4 Se at 2.454", "bader_charge_e": 0.84}, "neighbours_ang": "4 Se at 2.409", "move_off_the_site_ang": 0.0, "bader_charge_e": 0.41, "gap_on_a_mesh_that_misses_the_band_edges_eV": 1.61}}], "clean_fault_r2SCAN": {"energy_mJ_per_m2": 9.2, "expansion_along_the_normal_ang": 0.012, "volume_for_each_site_ang3": 22.76}, "perfect_crystal_r2SCAN": {"space_group": "F-43m (216)", "unstrained_cell_to_which_the_indices_refer": {"a_ang": 5.667, "b_ang": 5.667, "c_ang": 5.667, "alpha": 90.0, "beta": 90.0, "gamma": 90.0}, "bulk_modulus_at_fixed_shape_and_sites_GPa": 65, "unstrained_gap_eV": 1.88}, "structures_r2SCAN": {"about": "The atoms are those nearest the guest, in Å from it, with z along the fault's normal.", "cell_ang": [[12.021, -6.94, 0.0], [0.0, 13.88, 0.0], [0.0, 0.0, 32.739]], "at_a_height_of_-1.23_ang": ["Cu 0.000 0.000 0.000", "Se 0.001 -2.272 -0.808", "Se -1.967 1.136 -0.808", "Se 1.968 1.135 -0.808", "Se 0.001 0.000 2.419", "Zn 2.010 1.160 -3.220", "Zn 2.011 3.422 -0.024", "Zn 0.001 -2.320 -3.220", "Zn -1.958 -3.452 -0.024", "Zn -2.008 1.160 -3.221", "Zn -3.969 0.030 -0.025", "Zn -1.960 1.132 3.260", "Zn -2.009 3.423 -0.024", "Zn 1.963 1.132 3.260", "Zn 3.970 0.029 -0.024", "Zn 0.001 -2.265 3.260", "Zn 1.960 -3.452 -0.024"], "at_the_reference": ["Cu 0.000 0.000 0.000", "Se 1.968 1.136 -0.801", "Se 0.000 -2.272 -0.801", "Se -1.967 1.136 -0.801", "Se 0.000 0.000 2.411", "Zn -1.961 -1.132 3.249", "Zn 1.962 -1.132 3.249", "Zn 0.000 2.265 3.249", "Zn 2.009 1.160 -3.214", "Zn 0.000 -2.320 -3.214", "Zn -2.009 1.160 -3.214", "Zn 2.011 3.423 -0.023", "Zn 3.970 0.030 -0.023", "Zn -1.959 -3.453 -0.023", "Zn 1.959 -3.453 -0.023", "Zn -3.970 0.030 -0.023", "Zn -2.010 3.423 -0.024"]}, "run_times": ["r²SCAN relaxation of the perfect crystal, in the DFT code (2 atoms): 9 s on 8 vCPUs (AMD EPYC).", "r²SCAN relaxation of a fault, with single points of it and of the perfect crystal, in the DFT code, 2 runs (20 to 44 atoms): 309 to 900 s each on 16 vCPUs (Intel Xeon).", "a search of a guest's sites and forms on the learned potential PET-MAD (240 atoms): 150 s on 16 vCPUs (AMD EPYC).", "r²SCAN runs of the wide cell without a guest, in the DFT code, 2 runs (240 atoms): 77 to 770 s each on 16 vCPUs (AMD EPYC 9755, Intel Xeon).", "r²SCAN relaxation and single point of a guest at one site, in the DFT code, 5 runs (240 atoms): 1,495 to 4,127 s each on 16 vCPUs (AMD EPYC, Intel Xeon).", "HSE06 single points on r²SCAN's structures, in the DFT code (240 atoms): 194 s on one H100.", "PBEsol search for the perfect crystal's volume, in the DFT code (2 atoms): 4 s on 8 vCPUs (AMD EPYC).", "PBEsol single points on r²SCAN's structures, in the DFT code, 4 runs (240 atoms): 444 to 1,383 s each on 16 vCPUs (AMD EPYC 9755, Intel Xeon)."]}